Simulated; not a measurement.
{"formula": "LaCuAl4Ge2", "space_group": "R-3m", "property": "plasma frequency and Fermi velocity", "method": {"name": "r²SCAN", "program": "The DFT code and BoltzTraP2 26.3.1", "known_error": "In our tests on 28 metals, its plasma frequencies missed the measured ones by 13% in the median and were mostly too high, most of all in the magnets Fe and FeSn, at 1.7 and 2.6 times the measured."}, "notes": ["BoltzTraP2 interpolated the bands from 438 irreducible k-points. The sums over the Fermi surface are at 300 K, without spin–orbit coupling. The plasma frequency is Drude's, unscreened. All electrons are taken to have one mean free path λ, which isn't calculated. Correlations that make electrons heavier are left out."], "values": {"plasma_frequency_eV": 3.33, "rms_fermi_velocity_1e5_m_per_s": 6.83, "resistivity_times_mean_free_path_1e-16_ohm_m2": 31.0, "lowest_plasma_frequency_eV": 2.06, "highest_plasma_frequency_eV": 3.81, "resistivity_times_mean_free_path_along_best_axis_1e-16_ohm_m2": 23.8, "resistivity_times_mean_free_path_along_worst_axis_1e-16_ohm_m2": 78.8}, "structure": {"cell": {"a": 4.164, "c": 31.651}, "sites": [["La", "3a", 0, 0, 0], ["Cu", "3b", 0, 0, 0.5], ["Al", "6c", 0, 0, 0.1888], ["Al", "6c", 0, 0, 0.4226], ["Ge", "6c", 0, 0, 0.2724]], "relaxed_in": "r²SCAN", "starting_structure": "a guess, made by putting other elements into another crystal's structure, and relaxing or resizing it with learned potentials"}, "ground_state": {"method": "r²SCAN", "program": "dft", "energy_above_hull_meV_per_atom": 0, "magnetic_order": "none"}, "notes_on_the_results": {"notes": ["The plasma frequency is 3.81 eV in the ab plane and 2.06 along c, with a root mean square of 3.33. On their own k-mesh, these sums have 0.18 states per eV and atom at the Fermi level.", "The resistivity times λ is 23.8 × 10⁻¹⁶ Ω m² in the ab plane and 78.8 along c, with a harmonic mean of 31.0."]}, "run_times": {"this_property": ["r²SCAN single point with band energies (8 atoms, 392 k-points, bands at 66 k-points): 18 s on 4 vCPUs (AMD EPYC).", "r²SCAN single point with band energies, 4 runs (8 atoms, 392 k-points): from 8 s (bands at 169 k-points) to 12 s (bands at 438 k-points) on 16 vCPUs (AMD EPYC), summing to 41 s.", "BoltzTraP2, band interpolation and Boltzmann transport, 3 runs (8 atoms, 5 bands): from 7 s (66 irreducible k-points) to 9 s (438 irreducible k-points) on 4 vCPUs (AMD EPYC), summing to 25 s.", "Together these used 14 vCPU-minutes."]}}